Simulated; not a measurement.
{"film": "amorphous In–Ga–Zn oxide (In:Ga:Zn = 1:1:2)", "defect": "an oxygen vacancy", "series": "Oxygen vacancies in amorphous In–Ga–Zn oxide (In:Ga:Zn = 1:1:2), from site to site", "method": "Plane-wave PAW DFT in our DFT code, at the one k-point (¼, ¼, ¼) and at the film's own fixed lattice. r²SCAN found the structures, with the middle of a smooth cutoff at 330 eV in the searches and then at 540 eV. HSE06, DD-PBE0 and HISS are single points at those structures, at 510 eV. DD-PBE0 has 1/ε∞ = 0.28 of exact exchange, by the film's calculated ε∞, and HISS is a double range-separated hybrid. An even number of electrons was relaxed without spin, and then tested for a lower magnetic state in r²SCAN, but in the hybrids only at saddles with a narrow gap. \"HSE06, relaxed\" is no single point, but has each structure converged again in HSE06. At each charge DFT relaxed starting structures about the site, and for a full shell that stayed there a learned potential proposed more. The lowest form at the site was taken, which needn't be the lowest in the cell. Where hops were searched, it then settled, step by step, into any lower minimum that it reaches with its electrons kept, either over less than 0.2 eV or, if that minimum is no hop away, by a way no higher than its lowest hop. Values are for the settled form unless they say otherwise. A vacancy lies at that O site of the perfect film which is left over when all O are matched to those by the least movement, so it can move while trapped electrons stay on some of the same metals. An ionised one often settles at another site, and its main level then includes that move. Annealing, which wasn't done, would let an ionised one find lower sites and the glass close up further about it, and so raise its levels. A hop moves an O or H by over 1.5 Å to another site, or changes what an H is bonded to. It keeps any trapped electrons at every minimum and saddle on its way, and in r²SCAN has a barrier back of at least 0.15 eV. Its barrier is r²SCAN's highest saddle over the start, with no zero-point energy or correction for images. Where it has several, those within 0.1 eV of that one were tested too, and some lower ones, as where its prefactor is large. Its rate adds the waiting time over any of them that lengthens the wait by a quarter or more in some method. An untested one may still be the slowest. A rate is along that one way, and counts no time in any minimum but the start. A hop's end may fall further. A single hop may be undone, so these aren't the activation energies of diffusion. Climbing-image nudged elastic bands (NEBs) ran towards the likeliest neighbouring minima. A saddle was sought at each hump, and any that converged was relaxed down both sides, until saddles, or NEBs with no hump, joined the two ends, or a few rounds had run. The lowest hops found are given, with each sort of end in turn. Rates are from harmonic transition-state theory with quantum modes and no thermal expansion, times Skodje and Truhlar's tunnelling factor for a parabolic barrier. A prefactor is one saddle's rate divided by exp(−barrier/kT), so it includes the zero-point energy, which the barrier leaves out. Every method's rate has r²SCAN's prefactor, in which any other mode within 15 cm⁻¹ of zero counts as 15. The modes are the whole cell's, at the lower cutoff. Structures and charges are r²SCAN's. In, Ga and Zn count as bonded to O within 2.65, 2.35 and 2.5 Å, and to H within 2.45, 2.2 and 2.25. A bond to O is broken or made if it passes that by 0.15 Å on both sides. Coordinates are in Å from the O, the vacant site, the H or the middle of two H.", "film's_making": "The film is modelled by 8 cubic, periodic and stoichiometric cells of 162 atoms, with no surface and no hydrogen of their own. A learned potential cooled each from a melt, at 30 K/ps from 1,900 to 700 K, at no pressure. Most compositions were cooled more slowly, but those like this one then tend to crystallise. r²SCAN relaxed the cells to zero pressure, though a cube keeps a shear stress of about 1 GPa, and aged them: it put a vacancy (neutral, and +2) or a proton at each O, or a hydride beside each metal atom, relaxed, undid that and relaxed again, and kept any form that was over 0.04 eV lower with no O–O or metal–metal bond. A wider search can still find lower ones. A sputtered or ALD film isn't made so, and its structure may differ.", "known_errors": "At 34 sites r²SCAN's search was repeated with twice the effort and another seed. Of their 50 lowest barriers, 37 stayed within 0.05 eV. The rest moved by a median of 24%, and three several-fold, mostly as the defect began in another form. At the full cutoff and with opposite finite differences, 12 hops' r²SCAN prefactors moved by 0.08 of a decade (root mean square; 20%), but the harmonic approximation itself wasn't tested. Converged again in cells eight times as large, in r²SCAN at the lower cutoff, 61 barriers moved by 0.10 eV (root mean square; 12% of their mean), and most where the defect rearranges the film widely. Nine more had saddles whose filled level lay over r²SCAN's conduction edge or within 0.3 eV of it, and at least four of those ionised. Even with their electrons kept at the defect, the nine fell by 25% on average (17% in HSE06 at those structures), and two by over 75%. At the same structures, 31 r²SCAN barriers differed in VASP by 0.05 eV (root mean square; 6%). Against the RPA at the same structures, 36 barriers of defects with H were on average 12% lower in r²SCAN, and 7 to 8% in HSE06 and DD-PBE0, while HISS's scattered by 12%. For 24 of bare vacancies, the root mean square difference was 5% in HSE06 and DD-PBE0, 10% in r²SCAN and 14% in HISS. ", "lab_check": "We found no measured barrier or rate that is known to be this defect's, so these values are unchecked. Models of films' anneals and transistors' drift that were built on like calculations have missed their tests against measurements.", "cell": {"atoms": "In18 Ga18 Zn36 O90", "side_Å": 12.83, "film's_density_g/cm³": 5.67}, "site": "cell 5, site 118 (InGaZn), an O that was chosen at random, apart from its cell's others", "charges": [{"charge": "+2", "start": {"vacant_O_site_in_the_perfect_film": {"its_metals_(and_how_many_O_each_has)": "Ga at 1.78 Å (4 O), In at 2.05 Å (5 O), Zn at 2.10 Å (5 O)", "Bader_charge_e": -1.28, "electron's_potential_energy_over_the_mean_at_O_eV": 0.52}}, "search": "10 relaxations at neighbouring places, 11 NEBs and 14 saddles", "hops": [{"hop": "the vacancy moves", "saddles_on_the_way": 1, "film's_change": {"furthest_move": "O by 1.73 Å", "move_over_0.5_Å": "2 O, 1 Ga and 1 Zn", "bonds_broken": "1 In–O, 1 Ga–O and 1 Zn–O", "bonds_made": "1 In–O"}, "saddle": {"its_unstable_mode_moves_most": "O", "moving_O's_metals": "Ga at 1.74 Å (3 O), Zn at 1.95 Å (4 O), In at 2.60 Å (5 O)", "atoms_within_3.5_Å_of_the_moving_O_xyz": "O 0.00 0.00 0.00; Ga -0.41 1.17 -1.22; Zn -1.41 -1.13 0.74; O -0.21 -1.23 2.27; In 0.00 0.89 2.44; O 2.64 1.09 0.33; O -2.11 0.93 -1.87; O 0.61 2.64 -1.32; In -0.05 -2.46 -1.78; O -2.99 0.04 0.73; O -1.91 -2.31 -0.72; O 1.34 -2.76 -0.34; Zn 1.28 -2.39 1.60; Zn 1.74 2.83 0.29", "imaginary_wavenumber_cm⁻¹": 154}, "end": {"metals_about_the_emptied_site": "In2GaZn"}, "end_over_the_start_eV": {"r²SCAN": -0.58, "HSE06": -0.58, "DD-PBE0": -0.56, "HISS": -0.54, "HSE06, relaxed": -0.58}, "barrier_eV": {"r²SCAN": 0.28, "HSE06": 0.32, "DD-PBE0": 0.33, "HISS": 0.36, "HSE06, relaxed": 0.32}, "barrier's_range_across_methods": {"eV": 0.08, "percent_of_their_mean": 24}, "zero-point_change_eV": -0.02, "rates": {"100 °C": {"prefactor_THz": 26.0, "log10_of_the_rate_per_second": {"r²SCAN": 9.6, "HSE06": 9.1, "DD-PBE0": 8.9, "HISS": 8.5, "HSE06, relaxed": 9.1}, "range_in_decades": 1.1}, "250 °C": {"prefactor_THz": 25.0, "log10_of_the_rate_per_second": {"r²SCAN": 10.7, "HSE06": 10.4, "DD-PBE0": 10.2, "HISS": 9.9, "HSE06, relaxed": 10.4}, "range_in_decades": 0.8}, "400 °C": {"prefactor_THz": 25.0, "log10_of_the_rate_per_second": {"r²SCAN": 11.3, "HSE06": 11.0, "DD-PBE0": 10.9, "HISS": 10.7, "HSE06, relaxed": 11.0}, "range_in_decades": 0.6}}}, {"hop": "the vacancy moves", "saddles_on_the_way": 2, "at_the_highest": "a rearrangement on the way", "film's_change": {"furthest_move": "O by 2.52 Å", "move_over_0.5_Å": "4 O, 2 Ga, 2 Zn and 2 In", "bonds_broken": "2 In–O, 1 Ga–O and 2 Zn–O", "bonds_made": "2 In–O and 1 Ga–O"}, "saddle": {"its_unstable_mode_moves_most": "O", "moving_O's_metals": "Ga at 1.84 Å (4 O), In at 2.08 Å (5 O)", "atoms_within_3.5_Å_of_the_moving_O_xyz": "O 0.00 0.00 0.00; Ga 1.08 -0.13 1.49; In 0.14 1.39 -1.54; Ga -2.42 0.10 1.43; O -1.68 1.71 1.57; O 2.12 -1.64 1.17; Zn 2.44 -1.71 -0.65; O 2.40 1.22 1.61; O 0.37 0.03 3.16; O 0.04 0.26 -3.36; O 0.62 3.39 -0.32", "imaginary_wavenumber_cm⁻¹": 106}, "end": {"metals_about_the_emptied_site": "InGaZn"}, "end_over_the_start_eV": {"r²SCAN": 0.19, "HSE06": 0.37, "DD-PBE0": 0.42, "HISS": 0.57, "HSE06, relaxed": 0.37}, "barrier_eV": {"r²SCAN": 0.66, "HSE06": 0.71, "DD-PBE0": 0.75, "HISS": 0.78, "HSE06, relaxed": 0.71}, "barrier's_range_across_methods": {"eV": 0.13, "percent_of_their_mean": 18}, "zero-point_change_eV": -0.05, "other_saddles_that_slow_it": [{"over_r²SCAN's_highest_eV": {"r²SCAN": -0.01, "HSE06": 0.07, "DD-PBE0": 0.1, "HISS": 0.22}, "imaginary_wavenumber_cm⁻¹": 83, "zero-point_change_eV": -0.09, "prefactor_THz": {"100 °C": 1000.0, "250 °C": 730.0, "400 °C": 630.0}}], "rates": {"100 °C": {"prefactor_THz": 150.0, "log10_of_the_rate_per_second": {"r²SCAN": 5.3, "HSE06": 4.1, "DD-PBE0": 3.4, "HISS": 1.5, "HSE06, relaxed": 4.2}, "range_in_decades": 3.8}, "250 °C": {"prefactor_THz": 130.0, "log10_of_the_rate_per_second": {"r²SCAN": 7.7, "HSE06": 7.0, "DD-PBE0": 6.5, "HISS": 5.2, "HSE06, relaxed": 7.0}, "range_in_decades": 2.5}, "400 °C": {"prefactor_THz": 130.0, "log10_of_the_rate_per_second": {"r²SCAN": 9.1, "HSE06": 8.5, "DD-PBE0": 8.2, "HISS": 7.3, "HSE06, relaxed": 8.6}, "range_in_decades": 1.9}}, "notes": ["Its rates count the other saddle given too, while the barrier and the prefactor beside them are those of r²SCAN's highest alone. A height over it is from single points at both saddles, as the search left them, with spin tested only at a narrow gap. Relaxed HSE06 takes HSE06's."]}, {"hop": "the vacancy moves", "saddles_on_the_way": 1, "film's_change": {"furthest_move": "O by 2.50 Å", "move_over_0.5_Å": "4 O, 3 Zn and 2 Ga", "bonds_broken": "1 In–O, 1 Ga–O and 5 Zn–O", "bonds_made": "2 In–O, 1 Ga–O and 2 Zn–O"}, "saddle": {"its_unstable_mode_moves_most": "O", "moving_O's_metals": "Ga at 1.87 Å (4 O), Zn at 2.15 Å (4 O), Ga at 2.27 Å (4 O), Zn at 2.34 Å (4 O)", "atoms_within_3.5_Å_of_the_moving_O_xyz": "O 0.00 0.00 0.00; Ga 1.30 0.01 -1.33; Zn -0.34 2.09 0.34; Ga -2.05 0.29 -0.92; Zn 1.18 -0.79 1.86; O -1.32 1.89 -1.34; O -2.93 0.18 0.64; O 2.60 1.33 -0.98; O -1.10 1.95 2.12; O 2.30 -1.51 -1.61; O 0.92 0.16 -3.15; In -2.17 0.18 2.59", "imaginary_wavenumber_cm⁻¹": 109}, "end": {"metals_about_the_emptied_site": "GaZn2"}, "end_over_the_start_eV": {"r²SCAN": -0.12, "HSE06": -0.01, "DD-PBE0": 0.04, "HISS": 0.14, "HSE06, relaxed": -0.01}, "barrier_eV": {"r²SCAN": 0.66, "HSE06": 0.76, "DD-PBE0": 0.8, "HISS": 0.91, "HSE06, relaxed": 0.76}, "barrier's_range_across_methods": {"eV": 0.25, "percent_of_their_mean": 32}, "zero-point_change_eV": -0.07, "rates": {"100 °C": {"prefactor_THz": 310.0, "log10_of_the_rate_per_second": {"r²SCAN": 5.5, "HSE06": 4.2, "DD-PBE0": 3.7, "HISS": 2.2, "HSE06, relaxed": 4.2}, "range_in_decades": 3.3}, "250 °C": {"prefactor_THz": 260.0, "log10_of_the_rate_per_second": {"r²SCAN": 8.0, "HSE06": 7.1, "DD-PBE0": 6.7, "HISS": 5.7, "HSE06, relaxed": 7.1}, "range_in_decades": 2.4}, "400 °C": {"prefactor_THz": 240.0, "log10_of_the_rate_per_second": {"r²SCAN": 9.4, "HSE06": 8.7, "DD-PBE0": 8.4, "HISS": 7.6, "HSE06, relaxed": 8.7}, "range_in_decades": 1.8}}}]}, {"charge": "0", "start": {"vacant_O_site_in_the_perfect_film": {"its_metals_(and_how_many_O_each_has)": "Ga at 1.78 Å (4 O), In at 2.05 Å (5 O), Zn at 2.10 Å (5 O)", "Bader_charge_e": -1.28, "electron's_potential_energy_over_the_mean_at_O_eV": 0.52}, "trapped_electrons": {"of_the_highest_filled_level": "Ga with 3 O has 25% (and gains 0.72 e), In with 4 O has 15% (and gains 0.43 e)", "closest_of_those_metals": "Ga–In at 2.86 Å, against 3.60 in the perfect film"}}, "search": "11 relaxations at neighbouring places, 10 NEBs and 13 saddles", "ionising": "It can give electrons to the conduction band. In r²SCAN the lowest such way found has its top 1.23 eV over the start. That is only an upper bound, and has no rate, since the band lies well over its true edge at this k-point. That way is lower than any hop that was found at this charge, so in r²SCAN it would probably ionise first.", "hops": [{"hop": "the vacancy moves", "saddles_on_the_way": 1, "film's_change": {"furthest_move": "O by 2.39 Å", "move_over_0.5_Å": "1 O", "bonds_broken": "1 Ga–O and 1 Zn–O", "bonds_made": "1 Ga–O and 1 Zn–O"}, "saddle": {"its_unstable_mode_moves_most": "O", "moving_O's_metals": "Zn at 2.02 Å (4 O), In at 2.03 Å (4 O), Zn at 2.42 Å (5 O)", "atoms_within_3.5_Å_of_the_moving_O_xyz": "O 0.00 0.00 0.00; Zn 0.45 -0.71 1.83; In -0.92 -0.85 -1.61; Zn -2.14 0.46 1.05; Ga -0.91 2.29 -0.71; O -1.03 0.41 2.64; O -2.76 -0.82 -0.36; O 1.69 2.55 0.74; Ga 1.78 -2.62 -0.19; O -1.67 2.58 0.96", "imaginary_wavenumber_cm⁻¹": 257}, "end": {"trapped_electrons": {"of_the_highest_filled_level": "Ga with 3 O has 23% (and gains 0.78 e), Zn with 3 O has 10% (and gains 0.19 e), In with 4 O has 9% (and gains 0.27 e)", "closest_of_those_metals": "Ga–Zn at 2.82 Å, against 3.11 in the perfect film"}, "metals_about_the_emptied_site": "InGaZn"}, "end_over_the_start_eV": {"r²SCAN": 1.0, "HSE06": 1.0, "DD-PBE0": 1.0, "HISS": 1.06, "HSE06, relaxed": 0.99}, "barrier_eV": {"r²SCAN": 2.6, "HSE06": 2.88, "DD-PBE0": 3.05, "HISS": 3.45, "HSE06, relaxed": 2.87}, "barrier's_range_across_methods": {"eV": 0.86, "percent_of_their_mean": 29}, "zero-point_change_eV": -0.08, "rates": {"100 °C": {"prefactor_THz": 3600.0, "log10_of_the_rate_per_second": {"DD-PBE0": -25.6, "HISS": -31.1, "HSE06, relaxed": -23.2}, "range_in_decades": 7.9}, "250 °C": {"prefactor_THz": 2700.0, "log10_of_the_rate_per_second": {"DD-PBE0": -13.9, "HISS": -17.8, "HSE06, relaxed": -12.2}, "range_in_decades": 5.6}, "400 °C": {"prefactor_THz": 2400.0, "log10_of_the_rate_per_second": {"DD-PBE0": -7.4, "HISS": -10.5, "HSE06, relaxed": -6.1}, "range_in_decades": 4.4}}, "notes": ["At the saddle, in r²SCAN and HSE06, the highest filled level lies over the conduction edge or within 0.3 eV of it, so in a larger cell the band may take its electrons.", "At the saddle, in HISS, two electrons are unpaired, though the structure was found without spin.", "Its prefactor is unusually large, as the modes are much softer at the saddle. The harmonic rate may be too high."]}]}], "note_on_the_runs": "A run of rough relaxations has up to four, with the time of all and the steps of the longest.", "run_times": ["rough r²SCAN relaxations of a search, in our DFT code, 6 runs (161 atoms): 143 to 688 s each on 8 vCPUs (AMD EPYC, Intel Xeon).", "rough r²SCAN bands, with their saddles and descents, in our DFT code, 21 runs (161 atoms): 322 to 1,055 s each on 8 vCPUs (AMD EPYC, Intel Xeon).", "r²SCAN saddle search and single point, in our DFT code, 5 runs (161 atoms): 259 to 318 s each on 8 vCPUs (AMD EPYC).", "single points in HSE06, DD-PBE0, HISS, with the search for lower states, in our DFT code, 8 runs (161 atoms): 36 to 183 s each on one H200.", "HSE06 saddle search and single point, in our DFT code, 4 runs (161 atoms): 24 to 32 s each on one H200.", "r²SCAN relaxation and single point, in our DFT code, 4 runs (161 atoms): 200 to 219 s each on 8 vCPUs (AMD EPYC).", "HSE06 relaxation and single point, in our DFT code, 4 runs (161 atoms): 20 to 26 s each on one H200.", "the whole cell's rough r²SCAN force constants, by finite differences, in our DFT code, 6 runs (161 atoms): 150 to 195 s each on one H200.", "the whole cell's rough r²SCAN force constants, by finite differences, in our DFT code (161 atoms): 169 s on one H100.", "single points in r²SCAN, HSE06, DD-PBE0, HISS, with the search for lower states, in our DFT code, 2 runs (161 atoms): 42 to 44 s each on one H100."]}